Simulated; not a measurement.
{"material": "P31c Si₃N₄(10-10) on R-3m KYS₂(10-14)", "family": "junctions of semiconductors and insulators", "design": {"substrate": "KYS2", "film": "Si3N4 P31c", "fit": 1}, "method": "One abrupt interface between two stoichiometric slabs in vacuum, at 0 K, with the film strained to the substrate. Indices are on the axes of each space group's standard setting. Each crystal was relaxed beforehand in r²SCAN+rVV10 in VASP. The learned potential PET-MAD ranked its faces and endings, and with D3 chose the arrangement, and but for magnetic metals and some other magnets set the film's thinning and inner displacements and each slab's far face, which DFT holds as they are. r²SCAN+rVV10 in our DFT code (PAW, 480 eV, dipole correction) relaxed up to 6 Å on each side of the interface, and the same atoms of each slab alone, for up to three pairs of endings. The values are those of the pair with the highest work of separation less the cost of its two cuts, which is the potential's less what the bare slabs gain in DFT. Band edges are those of the unstrained bulk crystals in HSE06, plus any spin–orbit shift from r²SCAN in VASP, lined up by the atoms' potentials in each slab's middle, and followed to the interface along any field there.", "check_against_measurements": {"summary": "The valence offsets were compared with published measurements on 103 pairs, whatever face was measured, and the conduction offsets on 40, many of them derived from measured gaps. They were 0.91 and 0.93 eV off (root mean square). Half of the valence offsets were within 0.38 eV, but 19 missed by over 1 eV, and the worst by 3.9 eV. Sorted afterwards, those with a face that is said to be made neutral by a partly filled plane, or with a warning of a field, did no better than predicting no change, and those with a gap of over 6 eV were about 1.2 eV off. The work and the dipole are unchecked. About a fifth of the library was added after this comparison: most of its magnets, ordered alloys and semimetals, every crystal of over 24 atoms, and those with Pr, Nd or a noble gas.", "properties": {"valence offset": {"bar": "missed, with a mean error in a change of 0.92 eV, against a bar of 0.35 and 1.76 for predicting no change", "least_change_taken_as_resolved": "0.95 eV"}, "conduction offset": {"bar": "missed, with a mean error in a change of 0.70 eV, against a bar of 0.35 and 1.42 for predicting no change", "least_change_taken_as_resolved": "0.95 eV"}}}, "known_limit": "Our DFT code often warns that a k-mesh, which is shifted off Γ, lacks the crystal's symmetry. For 107 bulk crystals with that warning, the HSE06 gaps were within 0.1 eV of VASP's. Its effect on the slabs is untested.", "warnings": ["Only those faces of Si₃N₄ that have small cells were tried, so it may have one of lower energy.", "Nothing tests how far the two crystals would react in time, or whether this interface could be grown. Other faces, endings or oxygen contents can give very different values."], "caution": "Some of these results are doubtful; see the notes after them.", "substrate": {"formula": "KYS2", "space_group": "R-3m", "lattice_lengths_A": [4.027, 4.027, 21.817], "face": "(10-14)", "cells_in_the_ending": 1, "outer_planes_before_relaxing": "KYS, S at 0.4 Å, KYS at 3.1 Å", "on_the_relaxed_bare_face": "each element's outermost atom lies at a depth of 0.0 Å for K, 0.0 Å for S and 0.4 Å for Y", "hse06_gap_eV": 3.25, "r2scan_rvv10_gap_without_spin_orbit_coupling_eV": 2.68, "spin_orbit_coupling_included": true, "bare_ionisation_energy_eV": 5.42, "bare_electron_affinity_eV": 2.16}, "film": {"formula": "Si3N4", "space_group": "P31c", "lattice_lengths_A": [7.744, 7.744, 5.614], "face": "(10-10)", "cells_in_the_ending": 1, "outer_planes_before_relaxing": "Si, SiN at 0.7 Å, N₄ at 1.2 Å, Si at 1.7 Å (the cut goes through a plane of Si₂, and leaves it partly filled, with Si)", "on_the_relaxed_bare_face": "each element's outermost atom lies at a depth of 0.0 Å for Si and 0.1 Å for N", "note": "The lattice lengths are the unstrained crystal's, and the bare levels the strained film's.", "hse06_gap_eV": 6.14, "r2scan_rvv10_gap_without_spin_orbit_coupling_eV": 5.31, "spin_orbit_coupling_included": false, "bare_ionisation_energy_eV": 6.92, "bare_electron_affinity_eV": 0.78}, "fit": "3 cells of Si₃N₄(10-10) on 4 of KYS₂(10-14), with [1-210] along [1-210], in 139.0 Å² and 364 atoms; the film is strained by +4.0% and +2.5% in the plane and −2.0% along its normal", "values": {"valence_offset_eV": -0.57, "conduction_offset_eV": 2.32, "work_of_separation_J_per_m2": 1.11, "shortest_distance_across_A": 2.11, "interface_dipole_eV": 0.93, "alignment": "straddling (type I), with the lower conduction edge in KYS₂ and the higher valence edge in KYS₂"}, "standard_errors": {}, "definitions": {"valence_offset_eV": "The film's valence edge less the substrate's.", "conduction_offset_eV": "The film's conduction edge less the substrate's.", "work_of_separation_J_per_m2": "The energy to part the interface into two relaxed slabs, with the film still strained.", "shortest_distance_across_A": "The shortest distance between an atom of the substrate and one of the film.", "interface_dipole_eV": "How far joining raises the film's levels against the substrate's, from where a common vacuum level puts them."}, "search": ["the learned potential PET-MAD, with D3's dispersion, relaxed 32 placings of 2 pairs of endings, and has a work of separation of 1.19 J/m² for this one", "KYS₂ ends, before relaxing and in one cell of its face, in KYS, S at 0.4 Å, KYS at 3.1 Å", "Si₃N₄ ends, before relaxing and in one cell of its face, in Si, SiN at 0.7 Å, N₄ at 1.2 Å, Si at 1.7 Å (the cut goes through a plane of Si₂, and leaves it partly filled, with Si)"], "other_endings": ["in the same DFT with Si₃N₄ ending in N₂, Si₂N at 0.5 Å, Si at 1.1 Å, Si at 1.7 Å (the cut goes through a plane of N₄, and leaves it partly filled, with N₂), which ranks 0.76 J/m² behind: valence offset −1.56 eV, conduction offset +1.33 eV, dipole +2.10 eV and work of separation 0.91 J/m², with a bare ionisation energy of 9.08 eV for Si₃N₄ and Si–S nearest across (its joined cell's furthest atom, of S, moved 2.36 Å; less sure, for states deep in a bare slab's gap, a rearranged joined cell, a rearranged bare slab and the start of a reaction or of mixing)"], "bonding": "shortest distance across 2.11 Å (Si–S, the film's atom first); contacts within 1.17 times their covalent radii and 0.7 Å of both atoms' shortest: Si–S 2.2 per nm² at 2.11–2.14 Å, N–Y 2.2 per nm² at 2.45–3.01 Å, N–K 5.0 per nm² at 2.73–3.19 Å, Si–Y 1.4 per nm² at 3.13–3.42 Å, Si–K 3.6 per nm² at 3.16–3.45 Å", "structure": {"cell_A": [[8.053, 0.0, 0.0], [0.0, 17.263, 0.0], [0.0, 0.0, 51.84]], "symbols": "S K Y S S K Y S S K Y S S K Y S S K Y S S K Y S S K Y S S K Y S S K Y S S K Y S S K Y S S K Y S S K Y S S K Y S S K Y S S K Y S S K Y S S K Y S S K Y S S K Y S S K Y S S K Y S S K Y S S K Y S S K Y S S K Y S S K Y S S K Y S Si Si N N N N N Si Si Si Si N N N N N N Si Si Si Si N N N N N Si Si Si Si N N N N N Si Si Si Si N N N N N N Si Si Si Si N N N N N Si Si Si Si N N N N N Si Si Si Si N N N N N N Si Si Si Si N N N N N Si Si Si Si N N N N N Si Si Si Si N N N N N N Si Si Si Si N N N N N Si Si Si Si N N N N N Si Si Si Si N N N N N N Si Si Si Si N N N N N Si Si Si Si N N N N N Si Si Si Si N N N N N N Si Si Si Si N N N N N Si Si Si Si N N N N N Si Si Si Si N N N N N N Si Si Si Si N N N N N Si Si Si Si N N N N N Si Si Si Si N N N N N N Si Si Si Si N N N N N Si Si Si Si N N N N N Si Si Si Si N N N N N N Si Si Si Si N N N N N Si Si", "substrate_atoms": 112, "positions_from_the_learned_potential_A": [[2.02, 8.44, 6.62], [0.01, 5.95, 6.62], [8.05, 1.54, 7.0], [2.01, 3.46, 6.97], [4.03, 1.66, 9.64], [2.02, 7.83, 9.72], [2.01, 3.58, 9.72], [8.05, 5.43, 9.9], [2.01, 3.56, 12.49], [0.0, 1.12, 12.67], [0.0, 5.43, 12.67], [2.01, 7.31, 12.85], [4.03, 5.43, 15.43], [2.01, 3.0, 15.61], [2.01, 7.31, 15.61], [0.0, 0.56, 15.79], [2.01, 7.31, 18.37], [0.0, 4.87, 18.55], [0.0, 0.56, 18.55], [2.01, 2.44, 18.73], [4.02, 0.58, 21.38], [1.98, 6.78, 21.37], [2.01, 2.48, 21.59], [8.0, 4.31, 21.85], [1.97, 2.63, 24.37], [0.08, 17.13, 24.56], [0.3, 4.76, 24.69], [2.29, 6.31, 24.27], [2.02, 17.07, 6.62], [0.01, 14.58, 6.62], [8.05, 10.17, 7.0], [2.01, 12.09, 6.97], [4.03, 10.29, 9.64], [2.02, 16.46, 9.72], [2.01, 12.21, 9.72], [8.05, 14.06, 9.9], [2.01, 12.19, 12.49], [0.0, 9.75, 12.67], [0.0, 14.07, 12.67], [2.01, 15.94, 12.85], [4.03, 14.07, 15.43], [2.01, 11.63, 15.61], [2.01, 15.94, 15.61], [0.0, 9.19, 15.79], [2.01, 15.94, 18.37], [0.0, 13.51, 18.55], [0.0, 9.19, 18.55], [2.01, 11.07, 18.73], [4.01, 9.14, 21.21], [1.98, 15.27, 21.56], [1.95, 11.01, 21.41], [8.04, 12.86, 21.74], [2.04, 10.77, 24.04], [1.14, 8.47, 26.05], [0.14, 12.42, 24.66], [1.88, 14.44, 24.54], [6.04, 8.44, 6.62], [4.03, 5.95, 6.62], [4.03, 1.54, 7.0], [6.04, 3.46, 6.97], [0.0, 1.66, 9.64], [6.04, 7.83, 9.72], [6.04, 3.58, 9.72], [4.03, 5.43, 9.9], [6.04, 3.56, 12.49], [4.03, 1.12, 12.67], [4.03, 5.43, 12.67], [6.04, 7.31, 12.85], [8.05, 5.43, 15.43], [6.04, 3.0, 15.61], [6.04, 7.31, 15.61], [4.03, 0.56, 15.79], [6.04, 7.31, 18.37], [4.03, 4.87, 18.55], [4.03, 0.56, 18.55], [6.04, 2.44, 18.73], [0.01, 0.58, 21.37], [6.06, 6.83, 21.5], [6.05, 2.43, 21.47], [4.1, 4.28, 21.85], [6.11, 2.66, 24.53], [3.55, 17.03, 24.95], [3.88, 4.38, 24.62], [6.5, 7.17, 24.53], [6.04, 17.07, 6.62], [4.03, 14.58, 6.62], [4.03, 10.17, 7.0], [6.04, 12.09, 6.97], [0.0, 10.29, 9.64], [6.04, 16.46, 9.72], [6.04, 12.21, 9.72], [4.03, 14.06, 9.9], [6.04, 12.19, 12.49], [4.03, 9.75, 12.67], [4.03, 14.07, 12.67], [6.04, 15.94, 12.85], [8.05, 14.07, 15.43], [6.04, 11.63, 15.61], [6.04, 15.94, 15.61], [4.03, 9.19, 15.79], [6.04, 15.94, 18.37], [4.03, 13.51, 18.55], [4.03, 9.19, 18.55], [6.04, 11.07, 18.73], [0.0, 9.14, 21.21], [6.05, 15.3, 21.55], [6.07, 11.01, 21.48], [4.01, 12.9, 21.62], [6.0, 10.89, 24.12], [4.01, 8.71, 24.19], [3.86, 12.69, 24.27], [6.0, 14.39, 24.6], [5.79, 10.77, 45.22], [7.36, 13.76, 44.64], [6.07, 14.86, 45.12], [6.63, 12.11, 44.81], [0.84, 14.13, 44.98], [4.14, 16.42, 44.81], [3.48, 13.49, 44.44], [4.52, 14.77, 44.22], [3.62, 11.94, 43.72], [6.58, 11.99, 42.99], [1.85, 13.74, 43.74], [2.01, 12.01, 43.07], [7.26, 13.53, 42.84], [4.93, 14.9, 42.56], [4.92, 11.93, 42.55], [7.47, 16.34, 42.56], [2.09, 14.99, 42.45], [1.16, 10.76, 42.17], [6.59, 14.89, 42.05], [3.57, 14.88, 41.51], [4.59, 11.96, 40.88], [3.63, 16.31, 40.51], [3.7, 13.43, 40.54], [0.9, 11.06, 40.43], [6.69, 14.96, 40.34], [6.14, 12.06, 40.04], [7.34, 10.76, 39.81], [2.3, 10.77, 39.43], [6.32, 13.64, 39.24], [3.31, 13.64, 38.87], [2.12, 14.94, 38.63], [2.66, 12.09, 38.33], [4.92, 13.93, 38.23], [7.73, 16.29, 38.12], [7.65, 13.44, 38.11], [0.59, 14.83, 37.75], [7.6, 11.97, 37.14], [2.59, 11.95, 36.59], [5.16, 13.61, 36.55], [6.0, 12.05, 36.35], [3.45, 13.41, 36.06], [0.93, 14.84, 36.05], [0.93, 11.96, 36.05], [3.45, 16.29, 36.04], [6.0, 14.93, 35.74], [5.15, 10.73, 35.54], [2.59, 14.83, 35.5], [7.6, 14.85, 34.97], [0.59, 11.96, 34.36], [7.65, 16.31, 33.99], [7.73, 13.42, 33.98], [4.93, 11.06, 33.85], [2.66, 14.96, 33.77], [2.12, 12.06, 33.47], [3.31, 10.76, 33.23], [6.33, 10.77, 32.85], [2.3, 13.64, 32.67], [7.34, 13.64, 32.29], [6.15, 14.94, 32.06], [6.72, 12.06, 31.77], [0.92, 13.9, 31.62], [3.7, 16.3, 31.56], [3.62, 13.43, 31.58], [4.59, 14.83, 31.21], [3.58, 11.99, 30.57], [6.62, 11.98, 30.04], [1.18, 13.62, 29.9], [2.11, 12.11, 29.58], [7.49, 13.42, 29.55], [4.93, 14.8, 29.55], [4.96, 12.02, 29.54], [7.32, 16.38, 29.35], [2.04, 14.88, 28.99], [1.88, 10.89, 28.27], [6.59, 14.83, 29.13], [3.66, 14.81, 28.34], [4.6, 11.98, 27.86], [3.54, 16.41, 27.66], [4.16, 13.57, 27.21], [0.78, 11.23, 27.01], [6.68, 14.99, 27.42], [6.13, 12.09, 27.0], [7.28, 10.86, 27.45], [5.82, 13.8, 26.61], [5.79, 5.01, 45.22], [7.36, 8.01, 44.64], [6.07, 9.1, 45.12], [6.63, 6.36, 44.81], [0.84, 8.37, 44.98], [4.14, 10.66, 44.81], [3.48, 7.73, 44.44], [4.52, 9.02, 44.22], [3.62, 6.18, 43.72], [6.58, 6.24, 42.99], [1.85, 7.98, 43.74], [2.01, 6.25, 43.07], [7.26, 7.78, 42.84], [4.93, 9.15, 42.56], [4.92, 6.17, 42.55], [7.47, 10.59, 42.56], [2.09, 9.24, 42.45], [1.16, 5.0, 42.17], [6.59, 9.13, 42.05], [3.57, 9.12, 41.51], [4.59, 6.21, 40.88], [3.63, 10.56, 40.51], [3.7, 7.68, 40.54], [0.9, 5.3, 40.43], [6.69, 9.2, 40.34], [6.14, 6.3, 40.04], [7.34, 5.01, 39.81], [2.3, 5.01, 39.43], [6.32, 7.88, 39.24], [3.31, 7.88, 38.87], [2.12, 9.19, 38.63], [2.66, 6.33, 38.33], [4.92, 8.18, 38.23], [7.73, 10.54, 38.12], [7.65, 7.69, 38.11], [0.59, 9.08, 37.75], [7.6, 6.22, 37.14], [2.59, 6.2, 36.59], [5.16, 7.85, 36.55], [6.0, 6.29, 36.35], [3.45, 7.66, 36.06], [0.93, 9.09, 36.05], [0.93, 6.21, 36.05], [3.45, 10.53, 36.04], [6.0, 9.18, 35.74], [5.15, 4.98, 35.54], [2.59, 9.08, 35.5], [7.6, 9.09, 34.97], [0.59, 6.2, 34.36], [7.65, 10.56, 33.99], [7.73, 7.66, 33.98], [4.93, 5.3, 33.85], [2.66, 9.2, 33.77], [2.12, 6.3, 33.47], [3.31, 5.01, 33.23], [6.33, 5.01, 32.85], [2.3, 7.88, 32.67], [7.34, 7.88, 32.29], [6.15, 9.19, 32.06], [6.7, 6.33, 31.78], [0.92, 8.14, 31.59], [3.69, 10.54, 31.54], [3.61, 7.68, 31.56], [4.59, 9.08, 31.19], [3.56, 6.23, 30.58], [6.6, 6.23, 30.06], [1.17, 7.86, 29.85], [2.11, 6.34, 29.53], [7.48, 7.66, 29.49], [4.93, 9.04, 29.51], [4.93, 6.25, 29.57], [7.27, 10.61, 29.21], [2.02, 9.11, 28.86], [1.88, 5.03, 28.29], [6.57, 9.04, 29.01], [3.7, 9.06, 28.27], [4.55, 6.2, 27.9], [3.53, 10.67, 27.59], [4.21, 7.78, 27.15], [0.76, 5.29, 27.02], [6.66, 9.16, 27.24], [6.11, 6.16, 27.18], [7.28, 5.03, 27.62], [5.92, 7.76, 26.51], [5.79, 16.52, 45.22], [7.36, 2.25, 44.64], [6.07, 3.35, 45.12], [6.63, 0.6, 44.81], [0.84, 2.62, 44.98], [4.14, 4.91, 44.81], [3.48, 1.98, 44.44], [4.52, 3.26, 44.22], [3.62, 0.43, 43.72], [6.58, 0.48, 42.99], [1.85, 2.23, 43.74], [2.01, 0.5, 43.07], [7.26, 2.02, 42.84], [4.93, 3.39, 42.56], [4.92, 0.42, 42.55], [7.47, 4.83, 42.56], [2.09, 3.48, 42.45], [1.16, 16.51, 42.17], [6.59, 3.38, 42.05], [3.57, 3.37, 41.51], [4.59, 0.45, 40.88], [3.63, 4.81, 40.51], [3.7, 1.93, 40.54], [0.9, 16.81, 40.43], [6.69, 3.45, 40.34], [6.14, 0.55, 40.04], [7.34, 16.52, 39.81], [2.3, 16.52, 39.43], [6.32, 2.13, 39.24], [3.31, 2.13, 38.87], [2.12, 3.43, 38.63], [2.66, 0.58, 38.33], [4.92, 2.43, 38.23], [7.73, 4.78, 38.12], [7.65, 1.93, 38.11], [0.59, 3.32, 37.75], [7.6, 0.46, 37.14], [2.59, 0.45, 36.59], [5.16, 2.1, 36.55], [6.0, 0.54, 36.35], [3.45, 1.9, 36.06], [0.93, 3.34, 36.05], [0.93, 0.46, 36.05], [3.45, 4.78, 36.04], [6.0, 3.42, 35.74], [5.15, 16.49, 35.54], [2.59, 3.32, 35.5], [7.6, 3.34, 34.97], [0.59, 0.45, 34.36], [7.65, 4.81, 33.99], [7.73, 1.91, 33.98], [4.93, 16.81, 33.85], [2.66, 3.45, 33.77], [2.12, 0.55, 33.47], [3.31, 16.52, 33.23], [6.33, 16.52, 32.85], [2.3, 2.13, 32.67], [7.34, 2.13, 32.29], [6.15, 3.43, 32.06], [6.71, 0.57, 31.8], [0.92, 2.41, 31.62], [3.67, 4.79, 31.55], [3.64, 1.92, 31.6], [4.58, 3.33, 31.22], [3.61, 0.49, 30.6], [6.64, 0.47, 30.09], [1.19, 2.1, 29.9], [2.14, 0.61, 29.63], [7.5, 1.9, 29.56], [4.92, 3.3, 29.55], [4.99, 0.53, 29.57], [7.31, 4.83, 29.36], [2.05, 3.35, 28.95], [1.9, 16.61, 28.37], [6.58, 3.28, 29.14], [3.69, 3.27, 28.32], [4.62, 0.43, 27.91], [3.52, 4.85, 27.52], [4.2, 2.02, 27.21], [0.84, 17.0, 27.14], [6.65, 3.41, 27.39], [6.12, 0.46, 26.99], [7.36, 16.61, 27.57], [5.87, 2.14, 26.59]], "relaxed_positions_A": [[2.02, 8.44, 6.62], [0.01, 5.95, 6.62], [8.05, 1.54, 7.0], [2.01, 3.46, 6.97], [4.03, 1.66, 9.64], [2.02, 7.83, 9.72], [2.01, 3.58, 9.72], [8.05, 5.43, 9.9], [2.01, 3.56, 12.49], [0.0, 1.12, 12.67], [0.0, 5.43, 12.67], [2.01, 7.31, 12.85], [4.03, 5.43, 15.43], [2.01, 3.0, 15.61], [2.01, 7.31, 15.61], [0.0, 0.56, 15.79], [2.01, 7.31, 18.37], [0.0, 4.87, 18.55], [0.0, 0.56, 18.55], [2.01, 2.44, 18.73], [4.02, 0.58, 21.39], [1.97, 6.78, 21.38], [1.99, 2.48, 21.57], [7.99, 4.33, 21.85], [1.91, 2.61, 24.38], [0.04, 17.14, 24.55], [0.29, 4.8, 24.68], [2.33, 6.28, 24.29], [2.02, 17.07, 6.62], [0.01, 14.58, 6.62], [8.05, 10.17, 7.0], [2.01, 12.09, 6.97], [4.03, 10.29, 9.64], [2.02, 16.46, 9.72], [2.01, 12.21, 9.72], [8.05, 14.06, 9.9], [2.01, 12.19, 12.49], [0.0, 9.75, 12.67], [0.0, 14.07, 12.67], [2.01, 15.94, 12.85], [4.03, 14.07, 15.43], [2.01, 11.63, 15.61], [2.01, 15.94, 15.61], [0.0, 9.19, 15.79], [2.01, 15.94, 18.37], [0.0, 13.51, 18.55], [0.0, 9.19, 18.55], [2.01, 11.07, 18.73], [4.01, 9.14, 21.22], [1.97, 15.3, 21.54], [1.95, 11.0, 21.4], [8.03, 12.86, 21.74], [2.04, 10.78, 24.06], [1.17, 8.47, 26.05], [0.11, 12.46, 24.56], [1.87, 14.46, 24.55], [6.04, 8.44, 6.62], [4.03, 5.95, 6.62], [4.03, 1.54, 7.0], [6.04, 3.46, 6.97], [0.0, 1.66, 9.64], [6.04, 7.83, 9.72], [6.04, 3.58, 9.72], [4.03, 5.43, 9.9], [6.04, 3.56, 12.49], [4.03, 1.12, 12.67], [4.03, 5.43, 12.67], [6.04, 7.31, 12.85], [8.05, 5.43, 15.43], [6.04, 3.0, 15.61], [6.04, 7.31, 15.61], [4.03, 0.56, 15.79], [6.04, 7.31, 18.37], [4.03, 4.87, 18.55], [4.03, 0.56, 18.55], [6.04, 2.44, 18.73], [-0.01, 0.58, 21.37], [6.04, 6.82, 21.51], [6.04, 2.42, 21.44], [4.09, 4.26, 21.86], [6.13, 2.66, 24.53], [3.5, 17.06, 24.95], [3.86, 4.29, 24.61], [6.59, 7.26, 24.54], [6.04, 17.07, 6.62], [4.03, 14.58, 6.62], [4.03, 10.17, 7.0], [6.04, 12.09, 6.97], [0.0, 10.29, 9.64], [6.04, 16.46, 9.72], [6.04, 12.21, 9.72], [4.03, 14.06, 9.9], [6.04, 12.19, 12.49], [4.03, 9.75, 12.67], [4.03, 14.07, 12.67], [6.04, 15.94, 12.85], [8.05, 14.07, 15.43], [6.04, 11.63, 15.61], [6.04, 15.94, 15.61], [4.03, 9.19, 15.79], [6.04, 15.94, 18.37], [4.03, 13.51, 18.55], [4.03, 9.19, 18.55], [6.04, 11.07, 18.73], [-0.01, 9.14, 21.23], [6.03, 15.32, 21.53], [6.06, 11.0, 21.47], [4.0, 12.91, 21.6], [5.96, 10.93, 24.12], [4.02, 8.71, 24.2], [3.83, 12.72, 24.24], [5.98, 14.43, 24.6], [5.8, 10.77, 45.24], [7.38, 13.77, 44.66], [6.09, 14.86, 45.14], [6.64, 12.12, 44.83], [0.85, 14.13, 45.0], [4.15, 16.42, 44.83], [3.49, 13.49, 44.46], [4.53, 14.77, 44.24], [3.63, 11.94, 43.74], [6.59, 12.0, 43.01], [1.86, 13.74, 43.76], [2.02, 12.01, 43.09], [7.27, 13.54, 42.86], [4.95, 14.91, 42.58], [4.94, 11.93, 42.57], [7.48, 16.34, 42.58], [2.1, 15.0, 42.47], [1.17, 10.76, 42.19], [6.6, 14.89, 42.07], [3.59, 14.88, 41.53], [4.6, 11.97, 40.9], [3.64, 16.32, 40.53], [3.71, 13.44, 40.56], [0.91, 11.06, 40.45], [6.7, 14.96, 40.36], [6.16, 12.06, 40.06], [7.35, 10.77, 39.83], [2.31, 10.77, 39.45], [6.33, 13.64, 39.26], [3.32, 13.64, 38.89], [2.14, 14.94, 38.65], [2.67, 12.09, 38.35], [4.94, 13.94, 38.25], [7.75, 16.3, 38.14], [7.66, 13.44, 38.13], [0.61, 14.84, 37.77], [7.61, 11.98, 37.16], [2.6, 11.96, 36.61], [5.17, 13.61, 36.57], [6.01, 12.05, 36.37], [3.46, 13.42, 36.08], [0.95, 14.85, 36.07], [0.94, 11.97, 36.07], [3.46, 16.29, 36.06], [6.01, 14.94, 35.76], [5.16, 10.74, 35.56], [2.61, 14.84, 35.52], [7.62, 14.85, 34.99], [0.6, 11.96, 34.38], [7.66, 16.32, 34.01], [7.75, 13.42, 34.0], [4.94, 11.06, 33.87], [2.67, 14.96, 33.79], [2.13, 12.06, 33.49], [3.32, 10.77, 33.25], [6.34, 10.77, 32.87], [2.31, 13.64, 32.69], [7.35, 13.64, 32.31], [6.16, 14.94, 32.08], [6.72, 12.07, 31.78], [0.93, 13.9, 31.64], [3.71, 16.31, 31.58], [3.64, 13.43, 31.6], [4.6, 14.84, 31.23], [3.6, 12.0, 30.58], [6.64, 11.99, 30.06], [1.19, 13.63, 29.91], [2.13, 12.12, 29.59], [7.51, 13.43, 29.57], [4.94, 14.8, 29.57], [4.97, 12.03, 29.55], [7.33, 16.38, 29.36], [2.06, 14.89, 29.01], [1.9, 10.89, 28.3], [6.61, 14.83, 29.14], [3.68, 14.81, 28.35], [4.62, 11.98, 27.87], [3.55, 16.41, 27.67], [4.18, 13.57, 27.22], [0.81, 11.23, 27.04], [6.69, 14.99, 27.42], [6.16, 12.09, 27.03], [7.31, 10.86, 27.46], [5.84, 13.8, 26.61], [5.8, 5.02, 45.24], [7.38, 8.01, 44.66], [6.09, 9.11, 45.14], [6.64, 6.36, 44.83], [0.85, 8.38, 45.0], [4.15, 10.67, 44.83], [3.49, 7.74, 44.46], [4.53, 9.02, 44.24], [3.63, 6.19, 43.74], [6.59, 6.24, 43.01], [1.86, 7.99, 43.76], [2.02, 6.26, 43.09], [7.27, 7.78, 42.86], [4.95, 9.15, 42.58], [4.94, 6.18, 42.57], [7.48, 10.59, 42.58], [2.1, 9.24, 42.47], [1.17, 5.01, 42.19], [6.6, 9.14, 42.07], [3.59, 9.13, 41.53], [4.6, 6.21, 40.9], [3.64, 10.56, 40.53], [3.71, 7.68, 40.56], [0.91, 5.31, 40.45], [6.7, 9.21, 40.36], [6.16, 6.31, 40.06], [7.35, 5.01, 39.83], [2.31, 5.02, 39.45], [6.33, 7.89, 39.26], [3.32, 7.89, 38.89], [2.14, 9.19, 38.65], [2.67, 6.34, 38.35], [4.94, 8.18, 38.25], [7.75, 10.54, 38.14], [7.66, 7.69, 38.13], [0.61, 9.08, 37.77], [7.61, 6.22, 37.16], [2.6, 6.2, 36.61], [5.17, 7.86, 36.57], [6.01, 6.3, 36.37], [3.46, 7.66, 36.08], [0.95, 9.09, 36.07], [0.94, 6.21, 36.07], [3.46, 10.54, 36.06], [6.01, 9.18, 35.76], [5.16, 4.98, 35.56], [2.61, 9.08, 35.52], [7.62, 9.1, 34.99], [0.6, 6.21, 34.38], [7.66, 10.56, 34.01], [7.75, 7.67, 34.0], [4.94, 5.31, 33.87], [2.67, 9.21, 33.79], [2.13, 6.31, 33.49], [3.32, 5.01, 33.25], [6.34, 5.02, 32.87], [2.31, 7.89, 32.69], [7.35, 7.89, 32.31], [6.16, 9.19, 32.08], [6.71, 6.33, 31.79], [0.93, 8.13, 31.61], [3.7, 10.55, 31.57], [3.62, 7.69, 31.57], [4.6, 9.09, 31.2], [3.57, 6.24, 30.59], [6.61, 6.24, 30.07], [1.19, 7.86, 29.87], [2.13, 6.34, 29.54], [7.5, 7.66, 29.51], [4.95, 9.04, 29.53], [4.94, 6.26, 29.57], [7.28, 10.62, 29.24], [2.04, 9.1, 28.89], [1.89, 5.04, 28.3], [6.59, 9.05, 29.02], [3.72, 9.06, 28.29], [4.57, 6.2, 27.9], [3.55, 10.67, 27.61], [4.24, 7.79, 27.17], [0.78, 5.29, 27.03], [6.68, 9.16, 27.26], [6.12, 6.16, 27.16], [7.3, 5.02, 27.62], [5.96, 7.77, 26.51], [5.8, 16.52, 45.24], [7.38, 2.26, 44.66], [6.09, 3.35, 45.14], [6.64, 0.61, 44.83], [0.85, 2.62, 45.0], [4.15, 4.91, 44.83], [3.49, 1.98, 44.46], [4.53, 3.27, 44.24], [3.63, 0.43, 43.74], [6.59, 0.49, 43.01], [1.86, 2.23, 43.76], [2.02, 0.5, 43.09], [7.27, 2.03, 42.86], [4.95, 3.4, 42.58], [4.94, 0.42, 42.57], [7.48, 4.84, 42.58], [2.1, 3.49, 42.47], [1.17, 16.51, 42.19], [6.6, 3.38, 42.07], [3.59, 3.37, 41.53], [4.6, 0.46, 40.9], [3.64, 4.81, 40.53], [3.71, 1.93, 40.56], [0.91, 16.82, 40.45], [6.7, 3.45, 40.36], [6.16, 0.56, 40.06], [7.35, 16.52, 39.83], [2.31, 16.52, 39.45], [6.33, 2.13, 39.26], [3.32, 2.13, 38.89], [2.14, 3.44, 38.65], [2.67, 0.58, 38.35], [4.94, 2.43, 38.25], [7.75, 4.79, 38.14], [7.66, 1.94, 38.13], [0.61, 3.33, 37.77], [7.61, 0.47, 37.16], [2.6, 0.45, 36.61], [5.17, 2.1, 36.57], [6.01, 0.55, 36.37], [3.46, 1.91, 36.08], [0.95, 3.34, 36.07], [0.94, 0.46, 36.07], [3.46, 4.78, 36.06], [6.01, 3.43, 35.76], [5.16, 16.49, 35.56], [2.61, 3.33, 35.52], [7.62, 3.34, 34.99], [0.6, 0.45, 34.38], [7.66, 4.81, 34.01], [7.75, 1.91, 34.0], [4.94, 16.82, 33.87], [2.67, 3.45, 33.79], [2.13, 0.56, 33.49], [3.32, 16.52, 33.25], [6.34, 16.52, 32.87], [2.31, 2.13, 32.69], [7.35, 2.13, 32.31], [6.16, 3.44, 32.08], [6.72, 0.58, 31.81], [0.93, 2.4, 31.64], [3.68, 4.8, 31.57], [3.65, 1.93, 31.61], [4.59, 3.34, 31.24], [3.62, 0.49, 30.61], [6.65, 0.48, 30.1], [1.2, 2.1, 29.91], [2.15, 0.62, 29.64], [7.52, 1.91, 29.58], [4.93, 3.3, 29.57], [4.99, 0.53, 29.59], [7.32, 4.84, 29.37], [2.06, 3.36, 28.97], [1.91, 16.61, 28.38], [6.59, 3.28, 29.15], [3.7, 3.27, 28.33], [4.63, 0.44, 27.91], [3.53, 4.85, 27.54], [4.22, 2.02, 27.23], [0.86, 17.0, 27.14], [6.66, 3.41, 27.41], [6.14, 0.46, 27.0], [7.38, 16.6, 27.57], [5.89, 2.14, 26.59]], "largest_force_eV_per_A": 0.034}, "notes_on_the_results": {"warnings": ["Alone, the slab of Si₃N₄ has states deep in its gap, as a face that isn't fully reconstructed does. Its bare levels, the dipole and the work may therefore be far from a real surface's, and so may the line-up where the crystals hardly bond.", "The joined cell has rearranged, moving an atom of K in KYS₂ by 2.0 Å, and another search could end elsewhere."]}, "run_times": ["structure search with the learned potential PET-MAD and D3 (364 atoms): 1,952 s on 16 vCPUs (AMD EPYC).", "r²SCAN+rVV10 potentials and edges of a bulk crystal in our DFT code, 2 runs (4 to 28 atoms): 8 s each on 16 vCPUs (AMD EPYC, Intel Xeon).", "HSE06 band edges of a bulk crystal in our DFT code, 2 runs (4 to 28 atoms): 9 to 12 s each on 16 vCPUs (AMD EPYC).", "r²SCAN+rVV10 relaxation of a slab in our DFT code, 5 runs (112 to 364 atoms): 191 to 3,240 s each on 16 vCPUs (Intel Xeon).", "r²SCAN+rVV10 single point of a slab in our DFT code, 2 runs (364 atoms): 404 to 562 s each on 60 vCPUs (Intel Xeon).", "r²SCAN+rVV10 single point of a slab in our DFT code, 3 runs (112 to 252 atoms): 161 to 396 s each on 16 vCPUs (Intel Xeon)."]}